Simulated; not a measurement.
{"material": "P2₁3 CoSi(111) on Fm-3m ZrO₂(111)", "family": "metals on semiconductors and insulators", "design": {"substrate": "ZrO2 Fm-3m", "film": "CoSi", "fit": 1}, "method": "One abrupt interface between two stoichiometric slabs in vacuum, at 0 K, with the film strained to the substrate. Each crystal was relaxed beforehand in r²SCAN+rVV10 in VASP. The learned potential PET-MAD ranked its faces and endings, and with D3 chose the arrangement, and but for a ferromagnet set the film's thinning and inner displacements and each slab's far face, which DFT holds as they are. r²SCAN+rVV10 in our DFT code (PAW, 480 eV, dipole correction) relaxed up to 6 Å on each side of the interface, and the same atoms of each slab alone, for up to three pairs of endings. The values are those of the pair with the highest work of separation less what its two cuts cost in the potential. Band edges are those of the unstrained bulk crystals in HSE06, plus any spin–orbit shift from r²SCAN in VASP, lined up by the atoms' potentials in each slab's middle, and followed to the interface along any field there.", "check_against_measurements": {"summary": "The barriers were compared with published measurements on 249 pairs, whatever face was measured and with a pair's two barriers related by its measured gap, and were 0.45 eV off for electrons and 0.53 for holes (root mean square), with the largest misses on wide gaps. Their differences between two substrates under one metal beat predicting none, though for electrons only narrowly without the gaps of over 5 eV, but those between two metals on one substrate didn't: they were 0.44 eV off against 0.38, though 70% of those measured at 0.2 eV or more had the right sign. The works were compared with those of 62 pairs, mostly from liquid drops on ceramics or glass and then raised by 28% (the median by which the solid metals' calculated surface energies exceed their liquids' measured surface tensions), and were 0.76 J/m² too high on average, most of all on nitrides, SiC and diamond, and their differences were worse than predicting none (1.04 against 0.54 J/m²). The dipole is unchecked. Where two metals' barriers were calculated to differ by 0.65 eV or more, the measured difference was typically a third of that, so a ranking of metals is the calculation's, and may not hold in real contacts. The 25 electron barriers that were calculated at 0.6 eV or less, with 1.5 eV or more for holes, were 0.5 eV too low on average. About a fifth of the library was added after this comparison: most of its magnets, ordered alloys and semimetals, every crystal of over 24 atoms, and those with Pr, Nd or a noble gas. Eleven electron barriers with those metals, seven of them Cr's, were then 0.77 eV off, or 0.43 without Cr on BN, which was 2.2 eV too low. Three more were stopped unfinished.", "properties": {"electron barrier": {"bar": "missed, with an error in a change of substrate of 0.63 eV, against a bar of 0.40 and 1.31 for predicting no change", "least_change_taken_as_resolved": "0.65 eV"}, "hole barrier": {"bar": "missed, with an error in a change of substrate of 0.80 eV, against a bar of 0.40 and 1.71 for predicting no change", "least_change_taken_as_resolved": "0.8 eV"}}, "failed": {"a barrier's change between two metals on one substrate": "an error of 0.44 eV, against a bar of 0.40 and 0.38 for predicting no change", "work of separation": "an error in a change of 1.04 J/m², against a bar of 0.45 and 0.54 for predicting no change"}}, "known_limit": "Against measurements of liquid metals on crystals with a gap, this method's works of separation did worse than predicting no change. They are those of ideal, clean faces, and can be many times the measured ones, above all on diamond, SiC and nitrides. Where a line on other endings gives only their values, their warnings weren't printed. Such an ending may have a field, charge in its bands, next to no gap or rearranged atoms, as about half of those in a test of junctions did. Our DFT code often warns that a k-mesh, which is shifted off Γ, lacks the crystal's symmetry. For 107 bulk crystals with that warning, the HSE06 gaps were within 0.1 eV of VASP's. Its effect on the slabs is untested.", "warnings": ["Nothing tests whether the two crystals would react, or whether this interface could be grown. Other faces, endings or oxygen contents can give very different values."], "substrate": {"formula": "ZrO2", "space_group": "Fm-3m", "lattice_lengths_A": [5.081, 5.081, 5.081], "face": "(111)", "cells_in_the_ending": 1, "outer_planes_before_relaxing": "O, Zr at 0.7 Å, O at 1.5 Å, O at 2.9 Å", "hse06_gap_eV": 5.0, "spin_orbit_coupling_included": true, "bare_ionisation_energy_eV": 7.88, "bare_electron_affinity_eV": 2.89}, "film": {"formula": "CoSi", "space_group": "P2_13", "lattice_lengths_A": [4.376, 4.376, 4.376], "face": "(111)", "cells_in_the_ending": 1, "outer_planes_before_relaxing": "Co₃, Si₃ at 0.8 Å, CoSi at 1.6 Å, Co₃ at 2.5 Å", "bare_work_function_eV": 4.91}, "fit": "1 cell of CoSi(111) on 3 of ZrO₂(111), with [10-1] along [1-21], in 33.5 Å² and 103 atoms; the film is strained by +0.5% and +0.5% in the plane and −0.3% along its normal", "values": {"electron_barrier_eV": 1.49, "hole_barrier_eV": 3.5, "work_of_separation_J_per_m2": 1.96, "shortest_distance_across_A": 1.94, "interface_dipole_eV": 0.53}, "standard_errors": {}, "definitions": {"electron_barrier_eV": "The substrate's conduction edge less the Fermi level.", "hole_barrier_eV": "The Fermi level less the substrate's valence edge.", "work_of_separation_J_per_m2": "The energy to part the interface into two relaxed slabs, with the film still strained.", "shortest_distance_across_A": "The shortest distance between an atom of the substrate and one of the film.", "interface_dipole_eV": "How far joining raises the film's levels against the substrate's, from where a common vacuum level puts them."}, "search": ["the learned potential PET-MAD, with D3's dispersion, relaxed 32 placings of 2 pairs of endings, and has a work of separation of 2.44 J/m² for this one", "ZrO₂ ends, before relaxing and in one cell of its face, in O, Zr at 0.7 Å, O at 1.5 Å, O at 2.9 Å", "CoSi ends, before relaxing and in one cell of its face, in Co₃, Si₃ at 0.8 Å, CoSi at 1.6 Å, Co₃ at 2.5 Å"], "other_endings": ["in the same DFT with CoSi ending in Si, Co₃ at 0.8 Å, Si₃ at 1.6 Å, CoSi at 2.4 Å, which ranks 0.52 J/m² behind: electron barrier 0.97 eV, hole barrier 4.02 eV, dipole +1.24 eV and work of separation 1.33 J/m²"], "bonding": "shortest distance across 1.94 Å (Co–O, the film's atom first); contacts within 1.17 times their covalent radii and 0.7 Å of both atoms' shortest: Co–O 8.9 per nm² at 1.94 Å, Si–Zr 8.9 per nm² at 3.29 Å", "structure": {"cell_A": [[0.0, 6.223, 0.0], [-5.389, -3.111, 0.0], [0.0, 0.0, 46.08]], "symbols": "O Zr O O Zr O O Zr O O Zr O O Zr O O Zr O O Zr O O Zr O O Zr O O Zr O O Zr O O Zr O O Zr O O Zr O O Zr O O Zr O O Zr O O Zr O O Zr O O Zr O O Zr O Si Co Si Si Si Co Co Co Si Co Si Si Si Co Co Co Si Co Si Si Si Co Co Co Si Co Si Si Si Co Co Co Si Co Si Si Si Co Co Co", "substrate_atoms": 63, "positions_from_the_learned_potential_A": [[-3.59, 2.07, 6.75], [-3.59, -0.01, 7.54], [-1.79, 1.04, 8.28], [-3.59, -0.0, 9.69], [-1.8, 1.03, 10.44], [-3.59, 2.07, 11.17], [-1.8, 1.04, 12.64], [-3.59, 2.07, 13.37], [-3.59, 0.0, 14.1], [-3.59, 2.07, 15.57], [-3.59, -0.0, 16.3], [-1.8, 1.04, 17.04], [-3.59, -0.0, 18.5], [-1.8, 1.04, 19.24], [-3.59, 2.07, 19.97], [-1.79, 1.03, 21.46], [-3.59, 2.08, 22.15], [-3.6, 0.01, 22.91], [-3.59, 2.08, 24.37], [-3.6, -0.0, 25.04], [-1.77, 1.01, 25.78], [-5.39, -1.04, 6.75], [-0.0, 6.21, 7.54], [-3.59, 4.15, 8.28], [-5.39, 3.11, 9.69], [-3.6, -2.08, 10.44], [-5.39, -1.04, 11.17], [-3.59, -2.07, 12.64], [-5.39, -1.04, 13.37], [-0.0, 0.0, 14.1], [-5.39, -1.04, 15.57], [-0.0, 0.0, 16.3], [-3.59, -2.07, 17.04], [-0.0, 0.0, 18.5], [-3.59, -2.07, 19.24], [-5.39, -1.04, 19.97], [-3.59, -2.07, 21.46], [-0.0, 2.08, 22.14], [-5.38, 3.11, 22.91], [-0.0, 2.08, 24.33], [-0.0, 0.01, 25.04], [-3.58, -2.03, 25.78], [-1.79, 5.19, 6.75], [-1.8, 3.1, 7.54], [-5.39, 1.04, 8.28], [-1.8, 3.11, 9.69], [-0.0, 4.15, 10.44], [-1.8, 5.18, 11.17], [-0.0, 4.15, 12.64], [-1.8, 5.19, 13.37], [-1.8, 3.11, 14.1], [-1.8, 5.19, 15.57], [-1.8, 3.11, 16.3], [-0.0, 4.15, 17.04], [-1.8, 3.11, 18.5], [0.0, 4.15, 19.24], [-1.8, 5.19, 19.97], [-0.01, 4.15, 21.46], [-1.8, -1.04, 22.14], [-1.8, 3.1, 22.92], [-1.8, -1.03, 24.32], [-1.79, 3.11, 25.04], [-0.04, 4.14, 25.78], [-3.59, 2.08, 39.33], [-5.38, -1.04, 38.86], [-3.31, -0.46, 38.37], [-0.53, -0.01, 38.37], [-1.53, 3.59, 38.37], [-2.22, 1.38, 37.59], [-4.87, 1.24, 37.59], [-3.67, 3.6, 37.59], [-5.38, -1.04, 36.73], [-1.79, 5.19, 36.53], [-5.05, 2.67, 35.82], [-2.34, 3.05, 35.82], [-3.36, 0.51, 35.82], [-3.96, -1.69, 35.06], [-1.27, 1.17, 35.06], [-0.13, 3.64, 35.06], [-1.79, 5.19, 34.25], [-3.58, 2.08, 34.02], [-1.45, 2.66, 33.32], [-4.14, -0.06, 33.32], [-5.16, -2.59, 33.32], [-0.37, 4.52, 32.57], [-3.07, 4.29, 32.57], [-1.92, 0.53, 32.57], [-3.58, 2.08, 31.75], [-5.38, -1.04, 31.52], [-3.25, -0.45, 30.81], [-0.55, -0.06, 30.81], [-1.56, 3.63, 30.81], [-2.16, 1.4, 30.09], [-4.87, 1.18, 30.08], [-3.71, 3.64, 30.08], [-5.38, -1.03, 29.23], [-1.79, 5.19, 29.05], [-5.12, 2.68, 28.3], [-2.29, 3.1, 28.3], [-3.34, 0.45, 28.3], [-3.96, -1.79, 27.64], [-1.35, 1.23, 27.64], [-0.04, 3.68, 27.64]], "relaxed_positions_A": [[-3.59, 2.07, 6.75], [-3.59, -0.01, 7.54], [-1.79, 1.04, 8.28], [-3.59, -0.0, 9.69], [-1.8, 1.03, 10.44], [-3.59, 2.07, 11.17], [-1.8, 1.04, 12.64], [-3.59, 2.07, 13.37], [-3.59, 0.0, 14.1], [-3.59, 2.07, 15.57], [-3.59, 0.0, 16.3], [-1.8, 1.04, 17.04], [-3.59, 0.0, 18.5], [-1.8, 1.04, 19.24], [-3.59, 2.07, 19.97], [-1.8, 1.03, 21.44], [-3.59, 2.07, 22.18], [-3.61, 0.01, 22.91], [-3.59, 2.07, 24.36], [-3.61, -0.0, 25.08], [-1.79, 1.0, 25.78], [-5.39, -1.04, 6.75], [-0.0, 6.21, 7.54], [-3.59, 4.15, 8.28], [-5.39, 3.11, 9.69], [-3.6, -2.08, 10.44], [-5.39, -1.04, 11.17], [-3.59, -2.07, 12.64], [-5.39, -1.04, 13.37], [0.0, 0.0, 14.1], [-5.39, -1.04, 15.57], [0.0, 0.0, 16.3], [-3.59, -2.07, 17.04], [0.0, 0.0, 18.5], [-3.59, -2.07, 19.24], [-5.39, -1.04, 19.97], [-3.59, -2.07, 21.44], [0.0, 2.07, 22.17], [-5.37, 3.12, 22.91], [0.0, 2.07, 24.35], [0.0, 0.02, 25.08], [-3.56, -2.05, 25.77], [-1.79, 5.19, 6.75], [-1.8, 3.1, 7.54], [-5.39, 1.04, 8.28], [-1.8, 3.11, 9.69], [-0.0, 4.15, 10.44], [-1.8, 5.18, 11.17], [0.0, 4.15, 12.64], [-1.8, 5.19, 13.37], [-1.8, 3.11, 14.1], [-1.8, 5.19, 15.57], [-1.8, 3.11, 16.3], [0.0, 4.15, 17.04], [-1.8, 3.11, 18.5], [0.0, 4.15, 19.24], [-1.8, 5.19, 19.97], [-0.01, 4.15, 21.44], [-1.8, -1.04, 22.18], [-1.8, 3.1, 22.91], [-1.8, -1.04, 24.31], [-1.78, 3.1, 25.08], [-0.04, 4.16, 25.78], [-3.59, 2.08, 39.38], [-5.39, -1.04, 38.9], [-3.31, -0.46, 38.41], [-0.54, -0.01, 38.42], [-1.53, 3.59, 38.42], [-2.22, 1.38, 37.64], [-4.87, 1.24, 37.63], [-3.67, 3.6, 37.63], [-5.38, -1.04, 36.78], [-1.79, 5.19, 36.58], [-5.05, 2.67, 35.87], [-2.34, 3.05, 35.87], [-3.36, 0.51, 35.87], [-3.96, -1.69, 35.1], [-1.27, 1.17, 35.1], [-0.13, 3.63, 35.1], [-1.79, 5.19, 34.3], [-3.59, 2.07, 34.07], [-1.46, 2.66, 33.36], [-4.14, -0.06, 33.36], [-5.16, -2.6, 33.36], [-0.36, 4.53, 32.6], [-3.07, 4.27, 32.6], [-1.94, 0.53, 32.6], [-3.59, 2.07, 31.78], [-5.38, -1.04, 31.57], [-3.26, -0.45, 30.85], [-0.55, -0.06, 30.85], [-1.56, 3.62, 30.85], [-2.16, 1.4, 30.09], [-4.88, 1.18, 30.09], [-3.71, 3.65, 30.09], [-5.38, -1.04, 29.26], [-1.79, 5.18, 29.06], [-5.12, 2.68, 28.33], [-2.29, 3.1, 28.33], [-3.34, 0.44, 28.33], [-3.97, -1.79, 27.65], [-1.36, 1.23, 27.65], [-0.05, 3.68, 27.65]], "largest_force_eV_per_A": 0.04}, "run_times": ["structure search with the learned potential PET-MAD and D3 (103 atoms): 252 s on 16 vCPUs (AMD EPYC).", "r²SCAN+rVV10 potentials and edges of a bulk crystal in our DFT code (3 atoms): 3 s on 16 vCPUs (AMD EPYC).", "HSE06 band edges of a bulk crystal in our DFT code (3 atoms): 7 s on 16 vCPUs (Intel Xeon).", "r²SCAN+rVV10 relaxation of a slab in our DFT code, 5 runs (40 to 103 atoms): 49 to 728 s each on 16 vCPUs (AMD EPYC, Intel Xeon).", "r²SCAN+rVV10 single point of a slab in our DFT code, 5 runs (40 to 103 atoms): 32 to 156 s each on 16 vCPUs (AMD EPYC)."]}